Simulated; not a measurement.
{"title": "Ordered monolayers of R–SO₃H (R = dodecyl) on bare monoclinic ZrO₂(001)", "method": "Plane-wave PAW DFT in VASP 6.6.1, at 0 K with no vibrations. rev-vdW-DF2 relaxed the structures, and r²SCAN+rVV10, optB88-vdW and BEEF-vdW are single points on those. The three vdW-DFs use VASP's recommended PAW datasets at 500 eV, and r²SCAN+rVV10 harder ones at 600 eV. The single points have real-space projectors, a dipole correction and on a metal a finer mesh of k-points than the relaxations. Smearing is Gaussian, of 0.15 eV on a metal and otherwise 0.03, and energies are extrapolated to none. At each density, rigid molecules with extended chains were packed from random starts, the learned potential PET-MAD-S with D3 relaxed and varied the best of those, and DFT relaxed the lowest few. The free molecule is the lowest of up to four conformers, with its chain extended. A second search on the potential began from the lowest arrangements of the heads and their protons that it had found with ethyl tails.", "known_errors": "This kind of calculation missed our marks against measured monolayers, each of which was compared at its measured density, or else at the one with the lowest energy per molecule. For 33 layers the change of work function was off by 0.5 to 0.6 eV (69 to 87%, by the functional), mostly too negative, which is about as poor as guessing one value. Only 8 of those were measured from a clean face, and there rev-vdW-DF2 was off by 0.4 eV (56%). The tilts of 22 were off by 23° (109%), mostly too large. The thicknesses of 13 were off by 18%, and the densities of 18 by 19%, both mostly too small. The energies are unchecked. A second, harder search of 55 random layers found a packing over 0.1 eV lower for 3 of them, by up to 0.3 eV (16%). It moved their changes of work function, which depend strongly on the packing, by about 0.14 eV (12%) on average, and by up to 1.6 eV. Finer k-points moved 16 layers' energies by at most 0.02 eV (0.3% on average). The layer is a perfect crystal with at most three molecules in its cell, on a flat face. So small a cell can space the heads unevenly, which overstates a layer's crowding. A real layer has disordered chains, domains and pinholes, and may rebuild the face, as thiolates do on Cu, Ag and Au by binding adatoms. The search started from the stated form of the head, with acidic protons free to move, so another form may be lower. No barrier to forming the layer, or to its falling apart, was calculated. The energies leave out the entropy that a gas loses on binding, and any solvent, so they don't by themselves say which density forms. ", "face": {"name": "bare monoclinic ZrO₂(001)", "made": "The slab was cut from the bulk crystal, with 4 trilayers, of which the lowest is held. Its back is bare and relaxed. It keeps the lattice constants of r²SCAN+rVV10, and was relaxed again in each layer's own cell.", "reference": "In some cells the clean face takes another form, which in rev-vdW-DF2 lowers its energy by 0.14 eV per nm², and changes its work function by +0.34 eV. The energies and changes of work function all count from that form, whose gain per area and vacuum level are from runs in one such cell."}, "molecule": {"formula": "C₁₂H₂₆O₃S", "smiles": "OS(=O)(=O)CCCCCCCCCCCC", "R": "dodecyl"}, "equation": "R–SO₃H → RSO₃* + H*", "notation": "* marks what is on the face, and a negative energy is downhill from the clean face and the gas. The H* is on one of the face's anions. A tilt is from the face's normal, and the thickness runs from the clean face's highest atom to each molecule's highest, both other than H, and is averaged over the cell's molecules. The change of work function is that of the vacuum level over the face, against that under the slab. It leaves out band bending.", "layers": [{"molecules_per_nm²": 3.73, "area_per_molecule_Å²": 26.8, "molecules_in_the_cell": 1, "k_points": "3×3", "energy_of_the_equation_per_molecule_eV": {"rev-vdW-DF2": -3.61, "r²SCAN+rVV10": -3.91, "optB88-vdW": -4.21, "BEEF-vdW": -2.84}, "energy_per_area_in_rev-vdW-DF2_eV_per_nm²": -13.5, "change_of_work_function_eV": {"rev-vdW-DF2": -1.3, "r²SCAN+rVV10": -1.32, "optB88-vdW": -1.31, "BEEF-vdW": -1.23}, "tilt_of_each_tail_degrees": [49], "thickness_Å": 12.1, "gauche_bonds_within_the_cell's_tails": 0, "each_molecule's_bonds_to_the_face_Å": ["O–Zr 2.34, O–Zr 2.36, O–Zr 2.47"], "packings_relaxed_with_the_potential": 240, "DFT's_other_packings_above_it_eV_per_molecule": [0.01, 0.01, 0.11]}, {"molecules_per_nm²": 2.48, "area_per_molecule_Å²": 40.2, "molecules_in_the_cell": 2, "k_points": "2×3", "energy_of_the_equation_per_molecule_eV": {"rev-vdW-DF2": -3.56, "r²SCAN+rVV10": -3.85, "optB88-vdW": -4.1, "BEEF-vdW": -3.01}, "energy_per_area_in_rev-vdW-DF2_eV_per_nm²": -8.9, "change_of_work_function_eV": {"rev-vdW-DF2": -1.39, "r²SCAN+rVV10": -1.38, "optB88-vdW": -1.39, "BEEF-vdW": -1.32}, "tilt_of_each_tail_degrees": [59, 66], "thickness_Å": 9.3, "gauche_bonds_within_the_cell's_tails": 0, "each_molecule's_bonds_to_the_face_Å": ["O–Zr 2.16, O–Zr 2.35", "O–Zr 2.14, O–Zr 2.30"], "packings_relaxed_with_the_potential": 449, "DFT's_other_packings_above_it_eV_per_molecule": [0.02, 0.17], "notes_on_the_results": {"doubts": ["One of the face's O has moved by 2.1 Å under the layer, and the values include that change of the face."]}}], "between_the_densities": {"molecules_per_nm²_with_the_lowest_energy_per_molecule": {"rev-vdW-DF2": 3.73, "r²SCAN+rVV10": 3.73, "optB88-vdW": 3.73, "BEEF-vdW": 2.48}, "one_density_is_within_0.05_eV_of_the_lowest_in_every_method": false, "energy_of_each_added_molecule_eV": {"from 2.48 to 3.73 per nm²": {"rev-vdW-DF2": -3.7, "r²SCAN+rVV10": -4.0, "optB88-vdW": -4.4, "BEEF-vdW": -2.5}}, "note": "An added molecule's energy is a small difference between two layers, which magnifies their errors several times."}, "structure_of_one_layer": {"molecules_per_nm²": 3.73, "cell_Å": [[5.128, 0.0, 0.0], [0.0, 5.232, 0.0], [0.0, 0.0, 48.0]], "atoms_Å": ["O 4.07 3.73 1.00 held", "O 1.31 1.07 1.24 held", "Zr 2.83 5.00 1.90 held", "Zr 0.12 2.43 2.08 held", "O 1.55 3.73 2.69 held", "O 3.70 1.30 2.99 held", "O 3.97 3.98 3.60", "O 0.92 1.59 4.00", "Zr 2.51 2.83 4.51", "Zr 4.82 0.21 4.84", "O 1.27 4.19 5.34", "O 3.25 1.30 5.77", "O 3.65 3.88 6.22", "O 0.49 0.97 6.72", "Zr 2.12 4.99 7.18", "Zr 4.38 2.38 7.51", "O 0.90 3.57 7.99", "O 2.83 1.31 8.43", "O 3.25 3.97 8.90", "O 0.05 1.58 9.40", "Zr 1.69 2.76 9.84", "Zr 4.07 0.13 10.23", "O 0.56 4.23 10.65", "O 2.23 0.96 10.95", "O 4.55 1.51 12.09", "S 3.84 2.69 12.66", "O 3.15 3.47 11.52", "O 4.70 3.55 13.44", "C 2.50 2.12 13.69", "C 2.96 1.16 14.78", "C 1.73 0.49 15.40", "C 2.06 -0.51 16.51", "C 0.82 -1.23 17.04", "C 1.11 -2.22 18.16", "C -0.14 -2.93 18.67", "C 0.14 -3.91 19.82", "C -1.12 -4.61 20.32", "C -0.87 -5.58 21.47", "C -2.14 -6.26 21.99", "C -1.88 -7.23 23.14", "H 2.04 3.04 14.08", "H 1.79 1.63 13.01", "H 3.54 1.70 15.55", "H 3.62 0.38 14.36", "H 1.16 -0.03 14.60", "H 1.04 1.26 15.80", "H 2.80 -1.25 16.13", "H 2.57 0.02 17.34", "H 0.32 -1.76 16.20", "H 0.09 -0.48 17.39", "H 1.60 -1.68 19.00", "H 1.86 -2.97 17.82", "H -0.61 -3.48 17.83", "H -0.88 -2.18 19.00", "H 0.88 -4.67 19.49", "H 0.62 -3.37 20.66", "H -1.59 -5.16 19.48", "H -1.86 -3.85 20.64", "H -0.14 -6.36 21.15", "H -0.38 -5.04 22.31", "H -2.86 -5.48 22.31", "H -2.63 -6.79 21.15", "H -1.44 -6.71 24.00", "H -2.81 -7.72 23.47", "H -1.18 -8.02 22.84", "H 1.54 0.22 10.97"]}, "run_times": ["rev-vdW-DF2 relaxation of a molecule in VASP, with the learned potential PET-MAD-S choosing the steps, 3 runs (42 atoms): 428 to 532 s each on 32 vCPUs (AMD EPYC, Intel Xeon).", "single points of a molecule in VASP, in rev-vdW-DF2, optB88-vdW, BEEF-vdW (42 atoms): 502 s on 32 vCPUs (AMD EPYC).", "single points of a molecule in VASP, in r²SCAN+rVV10 (42 atoms): 347 s on 32 vCPUs (AMD EPYC).", "search over packings with the learned potential PET-MAD-S and D3, 7 runs (36 to 66 atoms): 143 to 654 s each on 16 vCPUs (AMD EPYC, Intel Xeon).", "rev-vdW-DF2 relaxation in VASP, with the learned potential PET-MAD-S choosing the steps, 9 runs (66 to 156 atoms): 322 to 2,626 s each on 32 vCPUs (AMD EPYC, Intel Xeon).", "rev-vdW-DF2 relaxation in VASP, with the learned potential PET-MAD-S choosing the steps, 2 runs (24 atoms): 401 to 689 s each on 16 vCPUs (AMD EPYC, Intel Xeon).", "single points in VASP, in rev-vdW-DF2, optB88-vdW, BEEF-vdW, 3 runs (66 to 156 atoms): 313 to 1,703 s each on 32 vCPUs (AMD EPYC).", "single points in VASP, in r²SCAN+rVV10, 4 runs (24 to 156 atoms): 291 to 2,281 s each on 32 vCPUs (AMD EPYC, Intel Xeon).", "single points in VASP, in rev-vdW-DF2, with spin, 2 runs (66 to 156 atoms): 275 to 2,254 s each on 32 vCPUs (AMD EPYC).", "single points in VASP, in rev-vdW-DF2, optB88-vdW, BEEF-vdW (24 atoms): 414 s on 16 vCPUs (AMD EPYC).", "search over packings with the learned potential PET-MAD-S and D3, 7 runs (96 to 156 atoms): 709 to 1,768 s each on 32 vCPUs (AMD EPYC, Intel Xeon)."]}